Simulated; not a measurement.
{"formula": "Bi2CmO4Br", "space_group": "P4/mmm", "property": "effective masses", "method": {"name": "r²SCAN without spin–orbit coupling or phonons, as the bare bands' conductivity masses, averaged over each edge's carriers at 300 K", "program": "The DFT code and BoltzTraP2 26.3.1", "known_error": "We have no test on magnets or on f bands, whose masses depend strongly on the functional."}, "notes": ["A carrier's mass is the harmonic mean over directions.", "The distance to the next band is the least at one k-point, among the states within 0.1 eV of the edge.", "The moments are held in their order, which a real crystal may have lost at 300 K. Another order, even of nearly the same energy, can halve or double a heavy mass.", "Values are capped at 50 mₑ. A heavier mass is only rough, and the interpolation's noise can make it far too light.", "In reality an actinide's 5f bands are much changed by spin–orbit coupling and by correlation, which are left out, so the figures for any edge that is made of them are only a rough guide.", "The remaining notes are on the crystal's structure and ground state.", "Nearly all the compounds of Cm from which the hull is built are copies of like elements' compounds, so a missing competing phase is likelier than usual.", "The ground state's two gaps alone don't show whether spin–orbit coupling has inverted the bands.", "With spin–orbit coupling a gap in r²SCAN is usually too narrow, unless the bands are inverted, so it needn't be nearer the real one than the gap without.", "r²SCAN can choose the wrong magnetic order, or give one to a crystal that really has none."], "caution": "Some of these results are doubtful; see the notes after them.", "structure": {"cell": {"a": 3.932, "c": 9.347}, "sites": [["Bi", "2g", 0, 0, 0.2716], ["Cm", "1c", 0.5, 0.5, 0], ["O", "4i", 0, 0.5, 0.156], ["Br", "1d", 0.5, 0.5, 0.5]], "relaxed_in": "r²SCAN", "starting_structure": "a guess, made by putting other elements into another crystal's structure, with its cell estimated from like compounds, by learned potentials and a fit to DFT's volumes"}, "values": {"electron_mass_mₑ": 0.28, "electron_masses_by_direction_mₑ": {"in the ab plane": 0.22, "along c": 0.54}, "electron_density_of_states_mass_mₑ": 0.29, "effective_density_of_conduction_states_at_300_K_per_cm3": 4e+18, "distance_to_the_next_conduction_band_of_its_spin_eV": 2.0, "hole_mass_mₑ": 2.1, "hole_masses_by_direction_mₑ": {"in the ab plane": 1.4, "along c": "over 50"}, "hole_density_of_states_mass_mₑ": 3.2, "effective_density_of_valence_states_at_300_K_per_cm3": 1.4e+20, "distance_to_the_next_valence_band_of_its_spin_eV": 0.68}, "ground_state": {"method": "r²SCAN", "program": "dft", "energy_above_hull_meV_per_atom": 0, "magnetic_order": "antiferromagnetic"}, "notes_on_the_results": {"notes": ["Spin–orbit coupling, which is left out, takes much of r²SCAN's gap, so the real masses may be far from these, and even several times lighter.", "Holes: 1.38 mₑ in the ab plane and 3100 along c, with a harmonic mean of 2.06. Their density-of-states mass, with all bands and valleys, is 3.22 mₑ. At the edge's own wavevector, the next band of its spin lies 0.78 eV lower. Among the states within 0.1 eV of the edge, that vertical distance falls to about 0.68 eV.", "The gap of these bands, 0.64 eV, is well under HSE06's, 1.77, so a light band's mass is probably too light.", "The magnetic cell is twice as large as the crystal's primitive cell. That folds the bands, so the next band can be the same one, brought from another wavevector.", "The remaining notes are on the crystal's structure and ground state.", "At its size, the gap in r²SCAN is typically 20 to 40% too narrow, by our tests, and can be under half the real one."]}, "run_times": {"this_property": ["r²SCAN single point with band energies, 6 runs (16 atoms, 128 k-points, spin-polarised): from 15 s (bands at 60 k-points) to 89 s (bands at 320 k-points) on 16 vCPUs, summing to 4.7 min.", "r²SCAN single point with band energies (16 atoms, 128 k-points, bands at 1 k-point, spin-polarised): 86 s on 4 vCPUs (Intel Xeon).", "BoltzTraP2, band interpolation and Boltzmann transport (16 atoms, 4 bands, 199 irreducible k-points): 5 s on 4 vCPUs (AMD EPYC).", "Together these used 82 vCPU-minutes."]}}